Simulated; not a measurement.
{"series": "Core-level shifts of Ge in monoclinic ZrO₂", "what_changes": "its site, its partner and the charge", "about": "These values are gathered from the members' own records, and the series may have further members that aren't given here. A pair of members is compared in the methods that have both. The methods disagree on it if two put it in opposite orders, each by more than any stated margin, and it's otherwise too close to tell if one is within that margin. Signs are counted likewise. A percentage is null where the mean size is within the margin. Agreement between methods doesn't show that they're right.", "quantities": [{"quantity": "its Ge 2p shift, against the line of Ge_Zr(0) in the same crystal, in eV", "methods_and_checks": ["Each is a ΔSCF shift in VASP, with a whole core hole, on r²SCAN's structure in a cell of 144 sites, and is positive for a higher binding energy. A small v is a vacancy. This method missed its lab check: r²SCAN's shifts of hosts' atoms were a mean 56% off those measured for the same bonds at surfaces, at interfaces and in films, mostly too large at charged defects and too small at neutral ones, and its shifts of guests were 89% off. That of Si–H in silicon had the wrong sign, and no metal's line was checked."], "members": [{"member": "Al_Zr–Ge_Zr(-1)", "note": "The Ge has 5 O at 1.83 to 1.95 Å.", "r²SCAN": -0.1, "HSE06": -0.1, "PBEsol": -0.09}, {"member": "Al_Zr–Ge_Zr(-3)", "note": "The Ge has 3 O at 1.97 to 2.02 Å.", "r²SCAN": -2.16, "HSE06": -2.23, "PBEsol": -1.96}, {"member": "C_O–Ge_Zr(+2)", "note": "The Ge has 3 O at 1.90 to 2.27 Å and 1 C at 1.94 Å. The empty site of O is of kind 2 of 2, which has 3 Zr at 2.05 to 2.16 Å in the perfect crystal.", "r²SCAN": -0.85, "HSE06": -0.86, "PBEsol": -0.74}, {"member": "C_O–Ge_Zr(-2)", "note": "The Ge has 3 O at 1.82 to 1.93 Å and 1 C at 1.90 Å. The site of O that holds C is of kind 1 of 2, which has 4 Zr at 2.15 to 2.27 Å in the perfect crystal.", "r²SCAN": -1.23, "HSE06": -1.27, "PBEsol": -1.11}, {"member": "Ca_Zr–Ge_Zr(-2)", "note": "The Ge has 6 O at 1.82 to 2.08 Å.", "r²SCAN": -0.45, "HSE06": -0.46, "PBEsol": -0.43}, {"member": "Cl_O–Ge_Zr(+1)", "note": "The Ge has 5 O at 1.83 to 1.96 Å and 1 Cl at 2.32 Å. The site of O that holds Cl is of kind 2 of 2, which has 3 Zr at 2.05 to 2.16 Å in the perfect crystal.", "r²SCAN": 0.29, "HSE06": 0.29, "PBEsol": 0.28}, {"member": "Cl_O–Ge_Zr(-1)", "note": "The Ge has 4 O at 1.92 to 2.32 Å and 1 Cl at 2.49 Å. The site of O that holds Cl is of kind 2 of 2, which has 3 Zr at 2.05 to 2.16 Å in the perfect crystal.", "r²SCAN": -1.81, "HSE06": -1.87, "PBEsol": -1.63}, {"member": "F_O–Ge_Zr(+1)", "note": "The Ge has 5 O at 1.83 to 1.93 Å and 1 F at 2.39 Å. The site of O that holds F is of kind 2 of 2, which has 3 Zr at 2.05 to 2.16 Å in the perfect crystal.", "r²SCAN": 0.43, "HSE06": 0.45, "PBEsol": 0.41}, {"member": "F_O–Ge_Zr(-1)", "note": "The Ge has 4 O at 1.93 to 2.39 Å and 1 F at 2.38 Å. The site of O that holds F is of kind 2 of 2, which has 3 Zr at 2.05 to 2.16 Å in the perfect crystal.", "r²SCAN": -1.72, "HSE06": -1.78, "PBEsol": -1.54}, {"member": "Ga_Zr–Ge_Zr(-1)", "note": "The Ge has 6 O at 1.87 to 2.28 Å.", "r²SCAN": -0.22, "HSE06": -0.24, "PBEsol": -0.21}, {"member": "Ga_Zr–Ge_Zr(-3)", "note": "The Ge has 3 O at 1.94 to 2.02 Å.", "r²SCAN": -2.24, "HSE06": -2.33, "PBEsol": -2.04}, {"member": "Ge_Zr(-2)", "note": "The Ge has 3 O at 1.94 to 2.03 Å.", "r²SCAN": -2.19, "HSE06": -2.28, "PBEsol": -1.98}, {"member": "Ge_Zr–F_i(-1)", "note": "The Ge has 5 O at 1.81 to 2.28 Å. The empty site of O is of kind 2 of 2, which has 3 Zr at 2.05 to 2.16 Å in the perfect crystal.", "r²SCAN": 0.14, "HSE06": 0.14, "PBEsol": 0.15}, {"member": "Ge_Zr–F_i(-3)", "note": "The Ge has 3 O at 1.94 to 2.03 Å.", "r²SCAN": -2.29, "HSE06": -2.39, "PBEsol": -2.09}, {"member": "Ge_Zr–Ge_Zr(-2), its first Ge", "note": "The Ge has 6 O at 1.86 to 2.25 Å.", "r²SCAN": -0.42, "HSE06": -0.42, "PBEsol": -0.42}, {"member": "Ge_Zr–Ge_Zr(-2), its second Ge", "note": "The Ge has 3 O at 1.93 to 2.03 Å.", "r²SCAN": -2.08, "HSE06": -2.16, "PBEsol": -1.89}, {"member": "Ge_Zr–Ge_Zr(0), its first Ge", "note": "The Ge has 6 O at 1.87 to 2.28 Å.", "r²SCAN": -0.1, "HSE06": -0.12, "PBEsol": -0.09}, {"member": "Ge_Zr–Ge_Zr(0), its second Ge", "note": "The Ge has 5 O at 1.83 to 1.95 Å.", "r²SCAN": 0.04, "HSE06": 0.04, "PBEsol": 0.05}, {"member": "Ge_Zr–Hf_Zr(-2)", "note": "The Ge has 3 O at 1.94 to 2.03 Å.", "r²SCAN": -2.19, "HSE06": -2.28, "PBEsol": -1.98}, {"member": "Ge_Zr–Hf_Zr(0)", "note": "The Ge has 6 O at 1.86 to 2.19 Å.", "r²SCAN": 0.01, "HSE06": 0.01, "PBEsol": 0.01}, {"member": "Ge_Zr–La_Zr(-1)", "note": "The Ge has 6 O at 1.83 to 2.04 Å.", "r²SCAN": -0.25, "HSE06": -0.25, "PBEsol": -0.24}, {"member": "Ge_Zr–Mg_Zr(-2)", "note": "The Ge has 6 O at 1.83 to 2.18 Å.", "r²SCAN": -0.4, "HSE06": -0.42, "PBEsol": -0.39}, {"member": "Ge_Zr–N_O(+1)", "note": "The Ge has 4 O at 1.79 to 1.98 Å and 1 N at 1.88 Å. The empty site of O is of kind 2 of 2, which has 3 Zr at 2.05 to 2.16 Å in the perfect crystal.", "r²SCAN": -0.06, "HSE06": -0.07, "PBEsol": -0.02}, {"member": "Ge_Zr–N_O(+3)", "note": "The Ge has 4 O at 1.82 to 1.90 Å and 1 N at 1.89 Å. The empty site of O is of kind 2 of 2, which has 3 Zr at 2.05 to 2.16 Å in the perfect crystal.", "r²SCAN": 0.67, "HSE06": 0.7, "PBEsol": 0.66}, {"member": "Ge_Zr–N_O(-1)", "note": "The Ge has 3 O at 1.81 to 1.91 Å and 1 N at 1.87 Å. The site of O that holds N is of kind 1 of 2, which has 4 Zr at 2.15 to 2.27 Å in the perfect crystal.", "r²SCAN": -0.45, "HSE06": -0.46, "PBEsol": -0.4}, {"member": "Ge_Zr–Nb_Zr(+1)", "note": "The Ge has 6 O at 1.86 to 2.15 Å.", "r²SCAN": 0.14, "HSE06": 0.15, "PBEsol": 0.14}, {"member": "Ge_Zr–Nb_Zr(-1)", "note": "The Ge has 3 O at 1.94 to 2.03 Å.", "r²SCAN": -2.02, "HSE06": -2.1, "PBEsol": -1.81}, {"member": "Ge_Zr–O_i(+2)", "note": "The Ge has 5 O at 1.81 to 2.00 Å. The empty site of O is of kind 2 of 2, which has 3 Zr at 2.05 to 2.16 Å in the perfect crystal.", "r²SCAN": 0.76, "HSE06": 0.8, "PBEsol": 0.73}, {"member": "Ge_Zr–O_i(-2)", "note": "The Ge has 4 O at 1.80 to 1.84 Å. The empty site of O is of kind 2 of 2, which has 3 Zr at 2.05 to 2.16 Å in the perfect crystal.", "r²SCAN": 0.01, "HSE06": -0.01, "PBEsol": 0.01}, {"member": "Ge_Zr–O_i(0)", "note": "The Ge has 5 O at 1.82 to 1.93 Å. The site of O that holds O and O is of kind 1 of 2, which has 4 Zr at 2.15 to 2.27 Å in the perfect crystal.", "r²SCAN": 0.02, "HSE06": 0.03, "PBEsol": 0.01}, {"member": "Ge_Zr–Sc_Zr(-1)", "note": "The Ge has 6 O at 1.86 to 2.23 Å.", "r²SCAN": -0.15, "HSE06": -0.16, "PBEsol": -0.15}, {"member": "Ge_Zr–Si_Zr(-2)", "note": "The Ge has 3 O at 1.89 to 2.32 Å.", "r²SCAN": -1.68, "HSE06": -1.72, "PBEsol": -1.52}, {"member": "Ge_Zr–Si_Zr(0)", "note": "The Ge has 5 O at 1.82 to 1.95 Å.", "r²SCAN": 0.02, "HSE06": 0.02, "PBEsol": 0.04}, {"member": "Ge_Zr–Sr_Zr(-2)", "note": "The Ge has 6 O at 1.81 to 2.07 Å.", "r²SCAN": -0.44, "HSE06": -0.45, "PBEsol": -0.43}, {"member": "Ge_Zr–Ta_Zr(+1)", "note": "The Ge has 6 O at 1.86 to 2.17 Å.", "r²SCAN": 0.16, "HSE06": 0.17, "PBEsol": 0.16}, {"member": "Ge_Zr–Ta_Zr(-1)", "note": "The Ge has 3 O at 1.93 to 2.03 Å.", "r²SCAN": -2.04, "HSE06": -2.13, "PBEsol": -1.83}, {"member": "Ge_Zr–Ti_Zr(-2)", "note": "The Ge has 3 O at 1.92 to 2.02 Å.", "r²SCAN": -2.05, "HSE06": -2.14, "PBEsol": -1.85}, {"member": "Ge_Zr–Ti_Zr(0)", "note": "The Ge has 6 O at 1.87 to 2.26 Å.", "r²SCAN": -0.07, "HSE06": -0.09, "PBEsol": -0.07}, {"member": "Ge_Zr–Y_Zr(-1)", "note": "The Ge has 6 O at 1.85 to 2.11 Å.", "r²SCAN": -0.23, "HSE06": -0.24, "PBEsol": -0.23}, {"member": "Ge_Zr–v_O(+2)", "note": "The Ge has 5 O at 1.81 to 2.23 Å. The empty site of O is of kind 2 of 2, which has 3 Zr at 2.05 to 2.16 Å in the perfect crystal.", "r²SCAN": 0.59, "HSE06": 0.61, "PBEsol": 0.59}, {"member": "Ge_Zr–v_O(-2)", "note": "The Ge has 2 O at 1.96 to 1.98 Å. The empty site of O is of kind 2 of 2, which has 3 Zr at 2.05 to 2.16 Å in the perfect crystal.", "r²SCAN": -3.22, "HSE06": -3.33, "PBEsol": -2.87}, {"member": "Ge_Zr–v_O(0)", "note": "The Ge has 3 O at 1.90 to 2.03 Å. The empty site of O is of kind 2 of 2, which has 3 Zr at 2.05 to 2.16 Å in the perfect crystal.", "r²SCAN": -1.18, "HSE06": -1.22, "PBEsol": -1.05}], "agreement": {"margin": 0.1, "all methods": {"on_each_member's_sign": {"agree": 33, "disagree": 0, "too_close_to_tell": 9}, "on_each_pair's_order": {"agree": 779, "disagree": 0, "too_close_to_tell": 82}}, "HSE06 against r²SCAN": {"on_each_member's_sign": {"agree": 33, "disagree": 0, "too_close_to_tell": 9}, "on_each_pair's_order": {"agree": 787, "disagree": 0, "too_close_to_tell": 74}, "mean_difference": -0.0276, "mean_absolute_difference_as_percent_of_the_mean_size": 3.8, "mean_absolute_difference_in_changes_between_members_as_percent_of_their_mean_size": 3.9}, "PBEsol against r²SCAN": {"on_each_member's_sign": {"agree": 33, "disagree": 0, "too_close_to_tell": 9}, "on_each_pair's_order": {"agree": 781, "disagree": 0, "too_close_to_tell": 80}, "mean_difference": 0.076, "mean_absolute_difference_as_percent_of_the_mean_size": 8.9, "mean_absolute_difference_in_changes_between_members_as_percent_of_their_mean_size": 9.0}}}]}